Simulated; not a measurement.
{"reaction": "Sn(NH2)Cl3 + NH3 → Sn(NH2)2Cl2 + HCl", "what": "Protolysis in the gas: the NH2 of NH3 takes the place of Cl on Sn, and that leaves with its H.", "about": "One reaction of two uncharged molecules in the gas. The first is a precursor for atomic layer or chemical vapour deposition, a fragment of one or the product of its earlier exchanges, and the other a co-reactant, etchant, by-product or radical that it may meet. Such reactions run where doses overlap, and are only analogues of those on a surface. The reaction was listed by rule, so the same pair may react faster in another way, and its molecules may never have been made. Each is taken as a monomer, though some, such as BH3 and many of Al's, dimerise. Formulas show which atoms are joined, and no multiple bonds.", "method": {"program": "PySCF 2.15.1, in Gaussian basis sets with density fitting. Elements beyond Kr have scalar-relativistic core potentials, and lighter ones no relativity.", "search": "The learned potential OrbMol-v2 searched each molecule's shapes, conformers and spins. It sought the path from random guesses with the bonds half made, and by drawing the free molecules together, and followed each saddle down on both sides. Isomers of one complex are taken to interconvert freely.", "structures": "The lowest few forms of each molecule and the lowest path's saddles were relaxed in ωB97X-D3(BJ), in def2-TZVP with def2-SVP on C and H. So were that path's intermediates, and the reactants' complex and the deepest one where the potential binds them by over 34 kJ/mol, in one whole spin. That functional also gave the harmonic vibrations (by finite differences), the dipoles, the Mayer bond orders and the Hirshfeld charges, whose free atoms are spherical, spin-restricted Hartree–Fock ones.", "energies": "Single points on those structures in def2-TZVPD, with no counterpoise correction. ωB97M-V is the main method, and each molecule has the spin that is lowest in it. Open shells are unrestricted, and so is a singlet saddle, pair's complex or molecule with a partly filled d shell, where ωB97X-D3(BJ) finds that lower. Those states were tested for stability only in that functional, from which the others start. The d⁰ molecules of Cr, Ru and Os were tested too, unless a doubt says otherwise, but are taken as open shells only where all four functionals prefer that by 8 kJ/mol or more, since exact exchange favours it. Other singlet molecules are restricted and untested. r²SCAN has no exact exchange, and usually puts barriers too low. Spin–orbit coupling is left out, but for the levels of free O, OH and halogen atoms, which are from separate first-order PBE0 runs in our DFT code.", "CCSD(T)": "On restricted Hartree–Fock orbitals with a frozen core, in def2-TZVPP, plus MP2's change on going to def2-QZVPP. It isn't extrapolated to a complete basis. Transition metals' outer s and p shells, and the d shells of Ga to Br and In to I, are correlated in these valence bases with no counterpoise correction, which overbinds their saddles and complexes (by up to 26 kJ/mol, or 39%, in a few tests in MP2).", "thermal_terms": "Ideal gases at 1 bar, of rigid rotors with unscaled harmonic vibrations, each in one conformer. The entropy of modes under about 100 cm⁻¹ is damped by Grimme's formula. All the methods share these terms.", "rates": "Transition-state theory from the free reactants over each saddle, with Eckart's tunnelling. That is in series with their meeting, as hard spheres 5 Å across, and with the products' parting, by detailed balance with such a meeting (or for a single product, with its falling apart at kT/h). They're forward rates, in the limit of high pressure, with any complex in a steady state. An error of 10 kJ/mol changes one eightfold at 300 °C. The shared entropies' error can be tenfold too, and isn't in the spread."}, "known_errors": ["Against measurements on small molecules, ωB97M-V missed three of our five marks. Its reaction enthalpies are off by 7 kJ/mol on average (8%) in 27 cases with no transition metal, which passed, and by 20 (24%) in 14 with one, which missed. Its 16 rates of abstraction are off threefold on average, which passed. Its 12 other rates are off twentyfold, and their changes between like cases by 106%, which missed. The worst are its only two of transition metals: Ti(NMe2)4 with NH3 is ten million times too slow, for no known reason, and Fe(CO)4 with H2, which changes spin, 20,000 times too fast. Its 20 activation energies are off by 7 kJ/mol (42%), which missed. In that order CCSD(T), which lacks that Ti case, is off by 6%, 16%, elevenfold, eightfold and 21%. Four more cases have no calculated rate. Nearly all the rates are of silanes and germanes, and none is of Mo, W, Ru, Rh or Ir, nor of an exchange between centres, a silylation, an addition to an oxo or a transfer of O.", "In 47 random cases with a rate, most of them small, a separate search from other random starts gave one over ten times higher in 1 (2%), by 300,000 times, and over ten times lower in 2.", "DFT refines only the potential's lowest saddle for a stage, unless that fails. "], "molecules": {"Sn(NH2)Cl3": {"spin": "singlet", "reacting_bonds": ["Sn–Cl 2.30 Å, order 1.00"], "charges_e": ["Sn +0.60"], "dipole_D": 2.57, "symmetry_number": 1}, "NH3": {"spin": "singlet", "reacting_bonds": ["H–N 1.01 Å, order 1.00"], "dipole_D": 1.7, "symmetry_number": 3}, "Sn(NH2)2Cl2": {"spin": "singlet", "reacting_bonds": ["Sn–N 1.99 Å, order 1.08"], "charges_e": ["Sn +0.63"], "dipole_D": 1.84, "symmetry_number": 2}, "HCl": {"spin": "singlet", "reacting_bonds": ["H–Cl 1.28 Å, order 0.99"], "dipole_D": 1.26, "symmetry_number": 1}}, "reaction_enthalpy_at_298_K_kJ_mol": {"ωB97M-V": 67.2, "PW6B95-D3(BJ)": 71.6, "PBE0-D3(BJ)": 70.1, "r²SCAN-D4": 69.7, "CCSD(T)": 64.2, "range": "7.4 kJ/mol, 11% of their mean size", "signs": "agree"}, "of_which_zero_point_kJ_mol": -7.9, "reaction_entropy_at_298_K_J_mol_K": -4.5, "ωB97M-V_reaction_free_energy_at_1_bar_kJ_mol": {"100 °C": 68.6, "200 °C": 68.4, "300 °C": 68.0, "400 °C": 67.3}, "paths": [{"whole_spin": "singlet", "tries": 264, "path": "The lowest found. A lower one may exist.", "stages": [{"saddle_between": "the reactants' complex and the products' complex, by descents in DFT", "imaginary_mode_cm-1": "358i", "enthalpy_over_the_free_reactants_at_298_K_kJ_mol": {"ωB97M-V": 40.8, "PW6B95-D3(BJ)": 44.1, "PBE0-D3(BJ)": 31.3, "r²SCAN-D4": 27.9, "CCSD(T)": 41.2, "range": "16.2 kJ/mol, 44% of their mean size", "signs": "agree"}, "of_which_zero_point_kJ_mol": -3.4, "entropy_at_298_K_J_mol_K": -155.9, "parting": ["Sn–Cl 3.27 Å, order 0.19", "H–N 1.43 Å, order 0.26"], "forming": ["Sn–N 2.05 Å, order 0.87", "H–Cl 1.45 Å, order 0.68"], "charge_on_the_first_reactants_atoms_e": -0.12, "structure_Å": "Sn 0.00 0.00 0.00; Cl 0.06 2.26 0.35; Cl 1.14 -0.94 1.77; Cl -1.19 0.72 -2.97; N -1.69 -1.01 -0.14; H -2.33 -0.62 -0.83; H -2.16 -1.18 0.74; N 1.13 -0.28 -1.68; H 1.97 0.30 -1.70; H 0.09 0.19 -2.55; H 1.41 -1.25 -1.83"}], "lowest_complexes_found": [{"what": "the reactants' complex", "enthalpy_over_the_free_reactants_at_298_K_kJ_mol": {"ωB97M-V": -56.8, "PW6B95-D3(BJ)": -51.7, "PBE0-D3(BJ)": -56.8, "r²SCAN-D4": -59.7, "range": "8.0 kJ/mol, 14% of their mean size", "signs": "agree"}, "entropy_at_298_K_J_mol_K": -144.7, "parting": ["Sn–Cl 2.32 Å, order 0.94", "H–N 1.02 Å, order 0.97"], "forming": ["Sn–N 2.38 Å, order 0.39", "H–Cl 2.90 Å, order 0.00"], "charge_on_the_first_reactants_atoms_e": -0.25}]}], "rates": {"°C": [100, 200, 300, 400], "log10_rate_constant_cm3_per_molecule_and_s": {"ωB97M-V": [-20.3, -18.9, -18.0, -17.3], "PW6B95-D3(BJ)": [-20.8, -19.3, -18.3, -17.6], "PBE0-D3(BJ)": [-19.5, -18.0, -17.1, -16.6], "r²SCAN-D4": [-19.4, -17.7, -16.8, -16.3], "CCSD(T)": [-20.4, -19.0, -18.0, -17.3], "range": [1.4, 1.6, 1.5, 1.3]}, "ωB97M-V_log10_chance_per_collision": [-11.0, -9.7, -8.8, -8.2], "ωB97M-V_limited_at_300_°C_by": "a saddle", "ωB97M-V_tunnelling_factor_at_the_highest_saddle": [1.0, 1.0, 1.0, 1.0]}, "run_times": ["search over shapes, conformers and spins, with the learned potential OrbMol-v2, 4 runs (2 to 9 atoms): 10 to 38 s each on 4 vCPUs (AMD EPYC).", "ωB97X-D3(BJ) relaxations and vibrations, and single points in four functionals, in PySCF, 2 runs (7 to 9 atoms): 126 to 266 s each on 8 vCPUs (AMD EPYC).", "ωB97X-D3(BJ) relaxations and vibrations, and single points in four functionals, in PySCF, 2 runs (2 to 4 atoms): 8 to 16 s each on 4 vCPUs (AMD EPYC).", "search for a reaction's path, with the learned potential OrbMol-v2, 2 runs (11 atoms): 289 to 751 s each on 16 vCPUs (AMD EPYC).", "ωB97X-D3(BJ) saddle search and vibrations, and single points in four functionals, in PySCF (11 atoms): 1,799 s on 8 vCPUs (Intel Xeon).", "ωB97X-D3(BJ) relaxation of a complex, its vibrations, and single points in four functionals, in PySCF (11 atoms): 776 s on 8 vCPUs (Intel Xeon).", "CCSD(T) in a triple-zeta basis, and MP2 in that and a quadruple-zeta one, in PySCF (11 atoms): 743 s on 16 vCPUs (AMD EPYC).", "CCSD(T) in a triple-zeta basis, and MP2 in that and a quadruple-zeta one, in PySCF, 2 runs (7 to 9 atoms): 477 to 492 s each on 8 vCPUs (AMD EPYC).", "CCSD(T) in a triple-zeta basis, and MP2 in that and a quadruple-zeta one, in PySCF, 2 runs (2 to 4 atoms): 4 to 8 s each on 4 vCPUs (AMD EPYC)."]}